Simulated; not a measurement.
{"formula": "Y2Sc2Si2O", "space_group": "I4/mmm", "property": "Bader charges", "method": {"name": "r²SCAN, with Bader's analysis of the density", "program": "our DFT code", "known_error": "In our tests on over 100 crystals, our DFT code's and VASP's mean charges of an element differed by 0.01 e in the median, and by about 0.3 e at most, in perchlorates, where our DFT code's match a calculation with all the electrons."}, "notes": ["A Bader charge is not an oxidation state: in a salt it's usually smaller, and in an alloy it also counts how the atoms share the space.", "Our own script averages the atoms' charges, and gives any maximum of the density on a bond between two like atoms of a non-metal or metalloid to those atoms.", "Electrons between the atoms, as in an electride, count as an atom's unless the density has a maximum there.", "The remaining notes are on the crystal's structure and ground state.", "r²SCAN can give a metal moments that are too large, or that the real one lacks, and can choose the wrong order."], "structure": {"cell": {"a": 4.211, "c": 15.444}, "sites": [["Y", "4e", 0, 0, 0.1741], ["Sc", "4c", 0, 0.5, 0], ["Si", "4e", 0, 0, 0.3708], ["O", "2a", 0, 0, 0]], "relaxed_in": "r²SCAN", "starting_structure": "a guess, made by putting other elements into another crystal's structure, and relaxing or resizing it with learned potentials"}, "values": {"mean_charges_e": {"Y": 1.59, "Sc": 1.53, "Si": -2.37, "O": -1.5}, "mean_basin_volumes_Å3": {"Y": 17.5, "Sc": 10.8, "Si": 34.2, "O": 11.9}}, "ground_state": {"method": "r²SCAN", "program": "our DFT code", "energy_above_hull_meV_per_atom": 0, "magnetic_order": "ferromagnetic"}, "run_times": {"this_property": ["Our DFT code, r²SCAN single point with Bader charges (7 atoms, 800 k-points, spin-polarised): 51 s on 4 vCPUs (AMD EPYC)."]}}